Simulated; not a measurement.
{"series": "Adsorption of the hydrides of group 15 on amorphous SiO₂ with 4.1 Si–CH₃ per nm²", "what_changes": "the element", "about": "These values are gathered from the members' own records, and the series may have further members that aren't given here. A pair of members is compared in the methods that have both. The methods disagree on it if two put it in opposite orders, each by more than any stated margin, and it's otherwise too close to tell if one is within that margin. Signs are counted likewise. A percentage is null where the mean size is within the margin. Agreement between methods doesn't show that they're right.", "quantities": [{"quantity": "adsorption energy, in eV", "methods_and_checks": ["Plane-wave PAW DFT, with one adsorbate in a periodic slab's cell. A learned potential proposed the poses, r²SCAN+rVV10 relaxed the best, and the other functionals took its lowest structure, which they relaxed again on metals and left as it was elsewhere, so another form may be lower in them. Each value is for the lowest structure found in which the adsorbate stays whole, counted from the clean slab and the free adsorbate, and is negative for binding. A member that reacted in every start, or in effect in its lowest structure, is missing. Reactions weren't searched for and no barrier was calculated, so a member with no remark on a lower product may be only metastable too. Members can also differ in their cell, as each one's coverage shows, and unlike surfaces in their slab's thickness and in how fully they're ended."], "members": [{"member": "NH3", "note": "0.7 per nm²; hydrogen-bonded, reaching below the outermost atoms; its class is unchecked against measurements", "r²SCAN+rVV10": -0.37, "rev-vdW-DF2": -0.36, "RPBE-D3": -0.37, "HSE06-D3": -0.4, "ωB97M-V": -0.38}, {"member": "PH3", "note": "0.7 per nm²; no bond to the surface, reaching below the outermost atoms; its class is unchecked against measurements", "r²SCAN+rVV10": -0.3, "rev-vdW-DF2": -0.31, "RPBE-D3": -0.32, "HSE06-D3": -0.4, "ωB97M-V": -0.34}, {"member": "AsH3", "note": "0.7 per nm²; no bond to the surface, reaching below the outermost atoms; its class is unchecked against measurements", "r²SCAN+rVV10": -0.3, "rev-vdW-DF2": -0.29, "RPBE-D3": -0.33, "HSE06-D3": -0.42, "ωB97M-V": -0.33}], "agreement": {"margin": 0.05, "all methods": {"on_each_member's_sign": {"agree": 3, "disagree": 0}, "on_each_pair's_order": {"agree": 0, "disagree": 0, "too_close_to_tell": 3}}, "rev-vdW-DF2 against r²SCAN+rVV10": {"on_each_member's_sign": {"agree": 3, "disagree": 0}, "on_each_pair's_order": {"agree": 1, "disagree": 0, "too_close_to_tell": 2}, "mean_difference": 0.00333, "mean_absolute_difference_as_percent_of_the_mean_size": 3.1, "mean_absolute_difference_in_changes_between_members_as_percent_of_their_mean_size": null}, "RPBE-D3 against r²SCAN+rVV10": {"on_each_member's_sign": {"agree": 3, "disagree": 0}, "on_each_pair's_order": {"agree": 0, "disagree": 0, "too_close_to_tell": 3}, "mean_difference": -0.0167, "mean_absolute_difference_as_percent_of_the_mean_size": 5.2, "mean_absolute_difference_in_changes_between_members_as_percent_of_their_mean_size": null}, "HSE06-D3 against r²SCAN+rVV10": {"on_each_member's_sign": {"agree": 3, "disagree": 0}, "on_each_pair's_order": {"agree": 0, "disagree": 0, "too_close_to_tell": 3}, "mean_difference": -0.0833, "mean_absolute_difference_as_percent_of_the_mean_size": 25.8, "mean_absolute_difference_in_changes_between_members_as_percent_of_their_mean_size": null}, "ωB97M-V against r²SCAN+rVV10": {"on_each_member's_sign": {"agree": 3, "disagree": 0}, "on_each_pair's_order": {"agree": 0, "disagree": 0, "too_close_to_tell": 3}, "mean_difference": -0.0267, "mean_absolute_difference_as_percent_of_the_mean_size": 8.2, "mean_absolute_difference_in_changes_between_members_as_percent_of_their_mean_size": null}}}]}